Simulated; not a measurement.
{"material": "amorphous Si₈₀Ta₂₀ oxynitride with 10% N", "family": "silicate, aluminate and oxynitride glasses", "design": {"Al": 0, "Mg": 0, "Sr": 0, "La": 0, "Y": 0, "Sc": 0, "Ta": 20, "Ti": 0, "nitrogen": 10}, "nominal_atomic_percent": {"Si": 26.67, "Ta": 6.67, "O": 60.0, "N": 6.67}, "method": "One small cell of this glass, which a learned potential quenched from the melt. r²SCAN in the DFT code relaxed the atoms without spin, in a cell whose volume the potential had set, and HSE06 was run on the result. A gap lies between a cell's highest filled and lowest empty levels at Γ, so tail and defect states count. The formation energy is from the elements' crystals and O₂ and N₂ molecules, with no correction. The quench is many orders of magnitude faster than any real melt's, and the glass has no hydrogen or pores, so a deposited film may be denser or lighter. This composition may crystallise, unmix or lose nitrogen when it is really melted.", "check_against_measurements": "None of these values has been checked against measurements.", "atoms_in_the_cell": {"N": 5, "O": 47, "Si": 21, "Ta": 5}, "shows_crystalline_order": false, "formation_energy_ev_per_atom": -2.684, "r2scan_gap_ev": 2.282, "hse06_gap_ev": 3.282, "relaxation": {"converged": true, "steps": 8, "energy_change_ev": -0.253, "largest_force_left_ev_per_angstrom": 0.059}, "structure_from_the_learned_potential": {"cubic_cell_side_angstrom": 10.56, "positions_angstrom": {"N": [[6.577, 9.815, 6.295], [9.806, 1.081, 10.541], [7.911, 7.584, 5.192], [0.269, 1.345, 8.266], [4.035, 9.02, 1.644]], "O": [[1.728, 2.574, 10.405], [1.77, 5.082, 4.045], [3.391, 0.639, 9.628], [1.482, 9.159, 0.512], [6.148, 4.468, 1.376], [2.879, 1.086, 1.601], [5.878, 0.403, 8.655], [1.34, 3.787, 7.035], [1.65, 7.726, 4.435], [3.022, 7.513, 9.919], [8.865, 6.25, 8.614], [4.47, 8.598, 5.035], [4.094, 6.322, 3.905], [7.839, 4.932, 4.958], [5.207, 0.803, 2.592], [7.013, 6.522, 0.05], [3.955, 10.015, 7.242], [8.783, 3.713, 7.091], [10.333, 7.083, 0.324], [3.186, 5.67, 7.824], [0.936, 6.186, 6.335], [8.967, 10.156, 5.007], [2.938, 10.067, 3.654], [10.127, 3.586, 9.353], [4.268, 5.262, 10.24], [3.9, 3.759, 4.716], [4.366, 2.786, 0.239], [6.752, 5.401, 7.438], [3.61, 4.355, 2.164], [7.726, 6.218, 2.699], [0.991, 5.636, 8.955], [9.984, 6.171, 4.094], [8.765, 4.784, 0.74], [4.077, 2.089, 7.57], [4.741, 0.817, 5.198], [9.849, 0.988, 2.823], [8.412, 0.356, 8.109], [6.836, 9.593, 3.617], [10.151, 9.241, 9.29], [7.606, 0.542, 1.525], [2.402, 7.151, 1.975], [6.406, 3.146, 6.194], [5.136, 7.136, 8.569], [9.997, 1.962, 5.301], [7.349, 8.66, 8.618], [9.537, 9.357, 1.309], [7.555, 1.523, 3.939]], "Si": [[9.227, 0.394, 1.43], [10.537, 8.679, 0.232], [4.909, 9.861, 5.903], [4.305, 0.619, 8.321], [3.794, 10.549, 2.353], [9.739, 0.213, 9.004], [7.035, 10.083, 7.901], [4.609, 4.25, 0.891], [1.633, 5.353, 7.509], [8.344, 6.336, 4.237], [7.624, 9.165, 5.018], [3.852, 6.373, 9.152], [6.749, 0.483, 2.908], [2.788, 8.21, 0.805], [7.46, 4.398, 6.406], [0.897, 6.31, 4.701], [9.102, 1.031, 4.28], [7.405, 5.51, 1.303], [3.107, 1.786, 0.187], [3.34, 4.922, 3.657], [0.283, 2.223, 9.824]], "Ta": [[4.714, 2.534, 5.864], [9.909, 5.504, 9.901], [3.289, 8.1, 3.544], [6.988, 6.837, 8.744], [10.359, 2.726, 6.989]]}}, "structure_relaxed_by_dft": {"cubic_cell_side_angstrom": 10.56, "positions_angstrom": {"N": [[6.609, 9.765, 6.323], [9.836, 1.083, 0.019], [7.993, 7.594, 5.16], [0.245, 1.361, 8.298], [4.018, 8.983, 1.676]], "O": [[1.752, 2.558, 10.419], [1.765, 5.054, 3.993], [3.385, 0.645, 9.572], [1.514, 9.114, 0.597], [6.109, 4.447, 1.362], [2.877, 1.015, 1.571], [5.874, 0.46, 8.624], [1.278, 3.83, 7.012], [1.626, 7.726, 4.276], [2.961, 7.495, 9.879], [8.818, 6.245, 8.742], [4.545, 8.534, 5.033], [4.113, 6.272, 3.923], [7.899, 4.923, 4.972], [5.223, 0.819, 2.565], [6.903, 6.537, 0.08], [3.982, 10.013, 7.201], [8.732, 3.721, 7.178], [10.369, 7.086, 0.403], [3.15, 5.654, 7.78], [0.938, 6.225, 6.214], [8.981, 10.201, 5.044], [3.051, 10.054, 3.704], [10.194, 3.625, 9.397], [4.2, 5.228, 10.228], [3.851, 3.7, 4.686], [4.383, 2.747, 0.222], [6.782, 5.494, 7.43], [3.595, 4.304, 2.149], [7.655, 6.195, 2.708], [0.908, 5.764, 8.834], [9.981, 6.135, 3.975], [8.708, 4.814, 0.719], [4.034, 2.09, 7.484], [4.85, 0.811, 5.203], [9.868, 1.021, 2.864], [8.421, 0.344, 8.13], [6.852, 9.624, 3.65], [10.148, 9.237, 9.357], [7.629, 0.549, 1.543], [2.54, 7.024, 1.942], [6.397, 3.209, 6.215], [5.091, 7.1, 8.591], [9.956, 2.026, 5.344], [7.287, 8.706, 8.725], [9.574, 9.383, 1.377], [7.558, 1.553, 3.938]], "Si": [[9.246, 0.411, 1.48], [10.56, 8.687, 0.303], [4.951, 9.802, 5.882], [4.3, 0.632, 8.265], [3.823, 10.527, 2.363], [9.746, 0.209, 9.048], [7.028, 10.101, 7.916], [4.582, 4.221, 0.873], [1.584, 5.416, 7.43], [8.358, 6.333, 4.209], [7.67, 9.163, 5.025], [3.782, 6.336, 9.134], [6.758, 0.499, 2.917], [2.817, 8.141, 0.809], [7.466, 4.454, 6.424], [0.89, 6.31, 4.575], [9.099, 1.066, 4.306], [7.351, 5.498, 1.303], [3.12, 1.748, 0.182], [3.334, 4.904, 3.629], [0.294, 2.23, 9.844]], "Ta": [[4.743, 2.532, 5.813], [9.931, 5.544, 9.958], [3.331, 8.066, 3.514], [6.932, 6.883, 8.792], [10.313, 2.756, 7.031]]}}, "run_times": ["a learned potential's quench at 7 K/ps in LAMMPS, 4 melts to a run, 4 runs (399 to 402 atoms): 3,984 to 4,121 s each on 4 vCPUs (AMD EPYC).", "a learned potential's quench of 6 small cells in LAMMPS (78 atoms): 296 s on 4 vCPUs (AMD EPYC).", "r²SCAN relaxation, 6 runs (78 to 81 atoms): 50 to 89 s each on 16 vCPUs (AMD EPYC).", "r²SCAN single point, 6 runs (78 to 81 atoms): 8 to 10 s each on 16 vCPUs (AMD EPYC, Intel Xeon).", "HSE06 single point, 6 runs (78 to 81 atoms): 13 to 26 s each on 16 vCPUs (AMD EPYC, Intel Xeon)."]}